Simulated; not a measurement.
{"reaction": "CoCl2 + SiCl3 → CoCl + SiCl4", "what": "Abstraction in the gas: SiCl3 takes Cl from Co.", "about": "One reaction of two uncharged molecules in the gas. The first is a precursor for atomic layer or chemical vapour deposition, a fragment of one or the product of its earlier exchanges, and the other a co-reactant, etchant, by-product or radical that it may meet. Such reactions run where doses overlap, and are only analogues of those on a surface. The reaction was listed by rule, so the same pair may react faster in another way, and its molecules may never have been made. Each is taken as a monomer, though some, such as BH3 and many of Al's, dimerise. Formulas show which atoms are joined, and no multiple bonds.", "method": {"program": "PySCF 2.15.1, in Gaussian basis sets with density fitting. Elements beyond Kr have scalar-relativistic core potentials, and lighter ones no relativity.", "search": "The learned potential OrbMol-v2 searched each molecule's shapes, conformers and spins. It sought the path from random guesses with the bonds half made, and by drawing the free molecules together, and followed each saddle down on both sides. Isomers of one complex are taken to interconvert freely.", "structures": "The lowest few forms of each molecule and the lowest path's saddles were relaxed in ωB97X-D3(BJ), in def2-TZVP with def2-SVP on C and H. So were that path's intermediates, and the reactants' complex and the deepest one where the potential binds them by over 34 kJ/mol, in one whole spin. That functional also gave the harmonic vibrations (by finite differences), the dipoles, the Mayer bond orders and the Hirshfeld charges, whose free atoms are spherical, spin-restricted Hartree–Fock ones.", "energies": "Single points on those structures in def2-TZVPD, with no counterpoise correction. ωB97M-V is the main method, and each molecule has the spin that is lowest in it. Open shells are unrestricted, and so is a singlet saddle, pair's complex or molecule with a partly filled d shell, where ωB97X-D3(BJ) finds that lower. Those states were tested for stability only in that functional, from which the others start. The d⁰ molecules of Cr, Ru and Os were tested too, unless a doubt says otherwise, but are taken as open shells only where all four functionals prefer that by 8 kJ/mol or more, since exact exchange favours it. Other singlet molecules are restricted and untested. r²SCAN has no exact exchange, and usually puts barriers too low. Spin–orbit coupling is left out, but for the levels of free O, OH and halogen atoms, which are from separate first-order PBE0 runs in our DFT code.", "CCSD(T)": "On restricted Hartree–Fock orbitals with a frozen core, in def2-TZVPP, plus MP2's change on going to def2-QZVPP. It isn't extrapolated to a complete basis. Transition metals' outer s and p shells, and the d shells of Ga to Br and In to I, are correlated in these valence bases with no counterpoise correction, which overbinds their saddles and complexes (by up to 26 kJ/mol, or 39%, in a few tests in MP2).", "thermal_terms": "Ideal gases at 1 bar, of rigid rotors with unscaled harmonic vibrations, each in one conformer. The entropy of modes under about 100 cm⁻¹ is damped by Grimme's formula. All the methods share these terms.", "rates": "Transition-state theory from the free reactants over each saddle, with Eckart's tunnelling. That is in series with their meeting, as hard spheres 5 Å across, and with the products' parting, by detailed balance with such a meeting (or for a single product, with its falling apart at kT/h). They're forward rates, in the limit of high pressure, with any complex in a steady state. An error of 10 kJ/mol changes one eightfold at 300 °C. The shared entropies' error can be tenfold too, and isn't in the spread."}, "known_errors": ["Against measurements on small molecules, ωB97M-V missed three of our five marks. Its reaction enthalpies are off by 7 kJ/mol on average (8%) in 27 cases with no transition metal, which passed, and by 20 (24%) in 14 with one, which missed. Its 16 rates of abstraction are off threefold on average, which passed. Its 12 other rates are off twentyfold, and their changes between like cases by 106%, which missed. The worst are its only two of transition metals: Ti(NMe2)4 with NH3 is ten million times too slow, for no known reason, and Fe(CO)4 with H2, which changes spin, 20,000 times too fast. Its 20 activation energies are off by 7 kJ/mol (42%), which missed. In that order CCSD(T), which lacks that Ti case, is off by 6%, 16%, elevenfold, eightfold and 21%. Four more cases have no calculated rate. Nearly all the rates are of silanes and germanes, and none is of Mo, W, Ru, Rh or Ir, nor of an exchange between centres, a silylation, an addition to an oxo or a transfer of O.", "In 47 random cases with a rate, most of them small, a separate search from other random starts gave one over ten times higher in 1 (2%), by 300,000 times, and over ten times lower in 2.", "DFT refines only the potential's lowest saddle for a stage, unless that fails. "], "molecules": {"CoCl2": {"spin": "quartet", "reacting_bonds": ["Co–Cl 2.09 Å, order 1.13"], "charges_e": ["Co +0.44"], "dipole_D": 0.0, "symmetry_number": 2}, "SiCl3": {"spin": "doublet", "dipole_D": 0.59, "symmetry_number": 3}, "CoCl": {"spin": "triplet", "charges_e": ["Co +0.31"], "dipole_D": 5.57, "symmetry_number": 1}, "SiCl4": {"spin": "singlet", "reacting_bonds": ["Si–Cl 2.02 Å, order 1.25"], "charges_e": ["Si +0.34"], "dipole_D": 0.01, "symmetry_number": 12}}, "reaction_enthalpy_at_298_K_kJ_mol": {"ωB97M-V": -72.9, "PW6B95-D3(BJ)": -55.3, "PBE0-D3(BJ)": -45.6, "r²SCAN-D4": -32.8, "CCSD(T)": -40.0, "range": "40.1 kJ/mol, 81% of their mean size", "signs": "agree"}, "of_which_zero_point_kJ_mol": 2.5, "reaction_entropy_at_298_K_J_mol_K": -30.2, "ωB97M-V_reaction_free_energy_at_1_bar_kJ_mol": {"100 °C": -62.0, "200 °C": -59.6, "300 °C": -57.3, "400 °C": -55.1}, "paths": [{"whole_spin": "triplet", "tries": 312, "path": "The lowest found. A lower one may exist.", "stages": [{"saddle_between": "the reactants' complex and the products' complex, by descents in DFT", "imaginary_mode_cm-1": "49i", "enthalpy_over_the_free_reactants_at_298_K_kJ_mol": {"ωB97M-V": -111.0, "PW6B95-D3(BJ)": -112.7, "PBE0-D3(BJ)": -111.5, "r²SCAN-D4": -133.2, "CCSD(T)": -119.8, "range": "22.2 kJ/mol, 19% of their mean size", "signs": "agree"}, "of_which_zero_point_kJ_mol": 3.7, "entropy_at_298_K_J_mol_K": -166.1, "parting": ["Co–Cl 2.11 Å, order 0.85"], "forming": ["Si–Cl 2.62 Å, order 0.35"], "other_bonds_between_the_two": ["Co–Si 2.33 Å, order 0.67"], "charge_on_the_first_reactants_atoms_e": -0.11, "spin_on_them": 2.2, "structure_Å": "Co 0.00 0.00 0.00; Cl -1.65 -0.85 1.00; Cl 1.46 0.95 -1.17; Cl -0.67 -2.74 -1.82; Si 0.24 -2.32 -0.07; Cl -0.22 -3.70 1.33; Cl 2.25 -2.41 -0.24"}], "lowest_complexes_found": [{"what": "the products' complex", "enthalpy_over_the_free_reactants_at_298_K_kJ_mol": {"ωB97M-V": -140.4, "PW6B95-D3(BJ)": -137.9, "PBE0-D3(BJ)": -128.3, "r²SCAN-D4": -138.8, "range": "12.1 kJ/mol, 9% of their mean size", "signs": "agree"}, "entropy_at_298_K_J_mol_K": -156.1, "parting": ["Co–Cl 2.39 Å, order 0.36"], "forming": ["Si–Cl 2.07 Å, order 1.03"], "other_bonds_between_the_two": ["Co–Cl 2.39 Å, order 0.36", "Co–Si 2.44 Å, order 0.37"], "charge_on_the_first_reactants_atoms_e": -0.24, "spin_on_them": 2.03}, {"what": "the reactants' complex", "enthalpy_over_the_free_reactants_at_298_K_kJ_mol": {"ωB97M-V": -111.4, "PW6B95-D3(BJ)": -113.0, "PBE0-D3(BJ)": -112.5, "r²SCAN-D4": -141.1, "range": "29.7 kJ/mol, 25% of their mean size", "signs": "agree"}, "entropy_at_298_K_J_mol_K": -157.7, "parting": ["Co–Cl 2.09 Å, order 1.00"], "forming": ["Si–Cl 3.04 Å, order 0.13"], "other_bonds_between_the_two": ["Co–Si 2.32 Å, order 0.72"], "charge_on_the_first_reactants_atoms_e": -0.12, "spin_on_them": 2.24}]}], "rates": {"°C": [100, 200, 300, 400], "log10_rate_constant_cm3_per_molecule_and_s": {"ωB97M-V": [-9.6, -9.5, -9.5, -9.4], "PW6B95-D3(BJ)": [-9.6, -9.5, -9.5, -9.4], "PBE0-D3(BJ)": [-9.6, -9.5, -9.5, -9.4], "r²SCAN-D4": [-9.6, -9.5, -9.5, -9.5], "CCSD(T)": [-9.6, -9.5, -9.5, -9.4], "range": [0.0, 0.0, 0.0, 0.1]}, "ωB97M-V_log10_chance_per_collision": [0.0, 0.0, 0.0, 0.0], "ωB97M-V_limited_at_300_°C_by": "the reactants' meeting, so this is only a ceiling, and the need to line up can make the real rate far lower", "ωB97M-V_tunnelling_factor_at_the_highest_saddle": [1.0, 1.0, 1.0, 1.0]}, "doubts": ["Some of these results are doubtful; see the notes after them."], "notes_on_the_results": {"doubts": ["CCSD(T) is unsure for CoCl, whose T1 diagnostic is 0.055.", "Its highest saddle lies below the free reactants in electronic energy, where transition-state theory overstates the rate. No barrier was sought on the way into the complex before it."]}, "run_times": ["search over shapes, conformers and spins, with the learned potential OrbMol-v2, 4 runs (2 to 5 atoms): 10 to 13 s each on 4 vCPUs (AMD EPYC, Intel Xeon).", "ωB97X-D3(BJ) relaxations and vibrations, and single points in four functionals, in PySCF, 2 runs (2 to 3 atoms): 68 to 1,022 s each on 16 vCPUs (AMD EPYC).", "ωB97X-D3(BJ) relaxations and vibrations, and single points in four functionals, in PySCF (4 atoms): 217 s on 4 vCPUs (AMD EPYC).", "ωB97X-D3(BJ) relaxations and vibrations, and single points in four functionals, in PySCF (5 atoms): 105 s on 8 vCPUs (AMD EPYC).", "search for a reaction's path, with the learned potential OrbMol-v2, 2 runs (7 atoms): 179 to 247 s each on 16 vCPUs (AMD EPYC).", "ωB97X-D3(BJ) saddle search and vibrations, and single points in four functionals, in PySCF (7 atoms): 6,680 s on 8 vCPUs (Intel Xeon).", "ωB97X-D3(BJ) relaxation of a complex, its vibrations, and single points in four functionals, in PySCF, 2 runs (7 atoms): 2,167 to 3,218 s each on 8 vCPUs (AMD EPYC).", "CCSD(T) in a triple-zeta basis, and MP2 in that and a quadruple-zeta one, in PySCF (7 atoms): 8,909 s on 32 vCPUs (AMD EPYC).", "CCSD(T) in a triple-zeta basis, and MP2 in that and a quadruple-zeta one, in PySCF, 3 runs (3 to 5 atoms): 164 to 379 s each on 8 vCPUs (AMD EPYC).", "CCSD(T) in a triple-zeta basis, and MP2 in that and a quadruple-zeta one, in PySCF (2 atoms): 326 s on 4 vCPUs (AMD EPYC)."]}